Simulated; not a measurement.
{"formula": "Ba3GdIrO6", "space_group": "R-3c", "property": "magnetic ground state among collinear orders", "method": {"name": "r²SCAN", "program": "dft", "known_error": "On compounds whose moments are Gd's in our tests, it told rightly whether a magnet has a net moment or is an antiferromagnet in 74 of 88, and gave a net moment to 14 of the 68 antiferromagnets. Its competing phases and elements may have used any of our builds. Put on one zero, their energies agreed within 0.13 meV per atom in nine of ten, but about one magnetic run in fifty ended in another state."}, "notes": ["The moments are spins alone, and a site's is that within a sphere whose radius is about 0.4 of its atom's shortest bond.", "The values with spin–orbit coupling rest on a further run, with no atom moved and the spins started along c. All the others leave it out.", "The gap in r²SCAN is typically 20 to 30% too narrow, by our tests.", "With spin–orbit coupling a gap in r²SCAN is usually too narrow, so it needn't be nearer the real one than the gap without."], "caution": "Some of these results are doubtful; see the notes after them.", "values": {"magnetic_order": "antiferromagnetic", "kind_of_order_is_decided_in_this_method": false, "net_moment_μB_per_formula_unit": 0.0, "site_moments_μB": {"Gd": [6.85, -6.85]}, "with_spin_orbit": {"sizes_of_spin_moments_μB": {"Gd": 6.82}}, "without_it_on_the_same_k_points": {"sizes_of_spin_moments_μB": {"Gd": 6.85}}, "list_of_orders": [{"order": "the ground state's order (spins opposed in all of the Gd–Gd pairs at 5.85 Å, all at 6.26 Å and none at 7.12 Å)", "energy_meV_per_magnetic_atom": -0.1}, {"order": "spins opposed in all of the Gd–Gd pairs at 5.85 Å, 1/3 at 6.26 Å and 2/3 at 7.12 Å", "energy_meV_per_magnetic_atom": -0.1}, {"order": "spins opposed in half of the Gd–Gd pairs at 5.85 Å, half at 6.26 Å and 1/3 at 7.12 Å", "energy_meV_per_magnetic_atom": -0.1}, {"order": "spins opposed in half of the Gd–Gd pairs at 5.85 Å, half at 6.26 Å and all at 7.12 Å", "energy_meV_per_magnetic_atom": 0.0}, {"order": "parallel spins", "energy_meV_per_magnetic_atom": 0}]}, "structure": {"cell": {"a": 10.309, "c": 11.707}, "sites": [["Ba", "18e", 0.3675, 0, 0.25], ["Gd", "6a", 0, 0, 0.25], ["Ir", "6b", 0, 0, 0], ["O", "36f", 0.0185, 0.1698, 0.3877]], "relaxed_in": "r²SCAN", "starting_structure": "a guess, made by putting other elements into another crystal's structure, and relaxing or resizing it with learned potentials"}, "ground_state": {"method": "r²SCAN", "program": "dft", "energy_above_hull_meV_per_atom": 0}, "notes_on_the_results": {"notes": ["By their coarse meshes of k-points, the list's energies can be several meV off.", "The lowest orders that were compared lie within 1 meV per magnetic atom of each other, so in this method the crystal would order only below about 10 K, if at all, unless other pairs of spins couple more strongly.", "The magnetic order is undecided, since the lowest states are too close to rank with confidence. One of them has a net moment of 7.0 μB per formula unit, and the values are for another. Spins are opposed in all of the Gd–Gd pairs at 5.85 Å and in all at 6.26 Å. The spins form alternating (101) layers, 3.5 Å apart.", "This is the lowest state found from six collinear starts. The list's distances and energies, per Gd, are from rougher runs with fewer k-points, on the structure relaxed from parallel spins. With the full k-points, and relaxed only where that promised a gain, this state lies 0.1 meV per Gd below parallel spins. Relaxing this order promised next to no gain, so its structure is the one to which the parallel start relaxed. The gap depends on the order: in r²SCAN and on the same k-points, another state, with a net moment of 7.0 μB per formula unit, has a gap that is 0.09 eV narrower. The list leaves out further states, from 0.0 up."]}}